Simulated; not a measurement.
{"series": "Al clusters on Si(100)-(2×1), with one H on each dimer atom", "what_changes": "the number of atoms", "about": "These values are gathered from the members' own records, and the series may have further members that aren't given here. A pair of members is compared in the methods that have both. The methods disagree on it if two put it in opposite orders, each by more than any stated margin, and it's otherwise too close to tell if one is within that margin. Signs are counted likewise. A percentage is null where the mean size is within the margin. Agreement between methods doesn't show that they're right.", "quantities": [{"quantity": "energy per atom over the bulk metal, in eV", "methods_and_checks": ["Slab DFT in our DFT code, on the lowest flat and heaped clusters that a search with learned potentials and DFT found. Each semilocal method relaxed those, and any hybrid's or VASP's values are single points. A positive binding is a gain. One that breaks or much stretches a bond of the slab counts as reacted, and is used only where no other was found, or where most clusters react. A cluster is heaped if an atom sits on top of others, or stands over 1.2 Å above one and clearly further from the slab, so an upright one counts. Any other is called flat, and can be tilted, puckered or even three-dimensional. Either may be a saddle. This method missed our own marks against measurements. In r²SCAN+rVV10, dimers' binding on metals had a median error of 47% (0.09 eV; always guessing the measured median gives 34%), too strong in 6 of 14, with the right sign in 10 of 11 changes over 0.1 eV. Lone atoms' binding, nearly all on metals, had a median error of 26% (0.53 eV; always guessing the measured median gives 15%), too strong in 21 of 26, with the right sign in 48 of 62 changes over 0.1 eV. Whether the flat cluster of six is the lower gave the observed wetting in 50 of 59 pairs, and wrongly said 'wets' in 9 and 'does not wet' in 0, while guessing that metals alone are wetted gets 50. No nitride, silica or passivated face was among these. The search can miss a form's lowest cluster, and the slab, its mesh or a sheet's cell can be too small. A search of twice the effort from another seed, on 25 random pairs whose surface mostly stays intact, ended over 0.1 eV lower for 8 of 129 structures and as much higher for 1 (by at most 1.2 eV, or 11% of that one's binding against free atoms). It found 6 forms that the first hadn't, and missed 3. With a denser mesh (and a metal one layer thicker) or a wider sheet, the binding per atom of 12 clusters of four against free atoms moved by at most 0.09 eV (2%). Heaped less flat moved by at most 0.11 eV (10% of its mean size), but for one case whose new search missed the lowest heap, by 2.0 eV."], "members": [{"member": "2 atoms", "note": "In rev-vdW-DF2 its lone adatom is another, from a wider search. In PBEsol a structure is from another search. The surface reacts, and a lower structure may well have been missed.", "r²SCAN+rVV10": 1.69, "PBEsol": 1.58, "rev-vdW-DF2": 1.43}, {"member": "3 atoms", "note": "In rev-vdW-DF2 its lone adatom is another, from a wider search. In PBEsol a structure is from another search. The surface reacts, and a lower structure may well have been missed.", "r²SCAN+rVV10": 1.24, "PBEsol": 1.23, "rev-vdW-DF2": 1.06}], "agreement": {"margin": 0.04, "all methods": {"on_each_member's_sign": {"agree": 2, "disagree": 0}, "on_each_pair's_order": {"agree": 1, "disagree": 0}}, "PBEsol against r²SCAN+rVV10": {"on_each_member's_sign": {"agree": 2, "disagree": 0}, "on_each_pair's_order": {"agree": 1, "disagree": 0}, "mean_difference": -0.06, "mean_absolute_difference_as_percent_of_the_mean_size": 4.1, "mean_absolute_difference_in_changes_between_members_as_percent_of_their_mean_size": 22.2}, "rev-vdW-DF2 against r²SCAN+rVV10": {"on_each_member's_sign": {"agree": 2, "disagree": 0}, "on_each_pair's_order": {"agree": 1, "disagree": 0}, "mean_difference": -0.22, "mean_absolute_difference_as_percent_of_the_mean_size": 15.0, "mean_absolute_difference_in_changes_between_members_as_percent_of_their_mean_size": 17.8}}}]}